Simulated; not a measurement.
{"series": "Interstitials diffusing along the coincidence interface of Si-terminated NiSi2(111) with N-terminated TiN(111)", "what_changes": "the moving element", "about": "These values are gathered from the members' own records, and the series may have further members that aren't given here. A pair of members is compared in the methods that have both. The methods disagree on it if two put it in opposite orders, each by more than any stated margin, and it's otherwise too close to tell if one is within that margin. Signs are counted likewise. A percentage is null where the mean size is within the margin. Agreement between methods doesn't show that they're right.", "quantities": [{"quantity": "migration barrier in the easiest direction, in eV", "methods_and_checks": ["r²SCAN forms and saddles in the DFT code, from a learned potential's search, with the other methods as single points on those structures, scaled to their own lattices. They're at 0 K, with one defect in a small periodic cell. Each migration barrier counts from the lowest state in its own cell, so an interface that binds the mover can have a higher one than the crystal and still carry more. A migration barrier leaves out the cost of forming the defect. Antisites weren't sought beside a guest, while one of the host's own defects stands for any small group that was found with that atom less or more. Guests weren't tried inside the liner or cap. This sort missed its lab check, of activation energies along wires' interfaces. Differences between liners or caps were off by 0.39 eV, or 128% of their measured size. Real liners and caps are often amorphous, and ours are crystals. The clean interface already has Si on a site of the crystal's Ni (1.7 Å from the plane) and Ni on a site of the crystal's Si (4.1 Å from the plane). Sites here are named by their atoms in the clean cell. So a guest or vacancy in such an atom's place is really on the other sublattice, and its binding includes that antisite's removal, while the other element in its place restores the crystal's order."], "members": [{"member": "H as an interstitial", "r²SCAN": 0.82, "PBEsol": 0.88, "RPBE": 0.78}, {"member": "C as an interstitial", "note": "For C as an interstitial, at the interface: its route along [-101] passes a form with an atom on another element's site, and such routes weren't sought systematically.", "r²SCAN": 1.59, "PBEsol": 1.67, "RPBE": 1.51}, {"member": "N as an interstitial", "r²SCAN": 1.68, "PBEsol": 1.54, "RPBE": 1.6}, {"member": "O as an interstitial", "note": "For O as an interstitial, at the interface: its lowest form also has Si of the clean cell over 0.7 Å from any site, as when the guest pushes an atom aside or takes its place, or the other material flexes. The relaxed hops of its routes don't pass that form, so its barriers assume equilibrium between the forms, and leaving it may take more.", "r²SCAN": 1.76, "PBEsol": 1.68, "RPBE": 1.44}, {"member": "the Si interstitial", "note": "In the perfect crystal its lowest form is Si on Ni and what that has displaced, which in r²SCAN is 0.61 eV under the lowest listed one with no antisite.", "r²SCAN": 1.51, "PBEsol": 1.32, "RPBE": 1.23}, {"member": "the Ni interstitial", "r²SCAN": 1.3, "PBEsol": 1.09, "RPBE": 1.09}], "agreement": {"margin": 0.05, "all methods": {"on_each_member's_sign": {"agree": 6, "disagree": 0}, "on_each_pair's_order": {"agree": 12, "disagree": 3}}, "PBEsol against r²SCAN": {"on_each_member's_sign": {"agree": 6, "disagree": 0}, "on_each_pair's_order": {"agree": 13, "disagree": 1, "too_close_to_tell": 1}, "mean_difference": -0.08, "mean_absolute_difference_as_percent_of_the_mean_size": 8.8, "mean_absolute_difference_in_changes_between_members_as_percent_of_their_mean_size": 38.2}, "RPBE against r²SCAN": {"on_each_member's_sign": {"agree": 6, "disagree": 0}, "on_each_pair's_order": {"agree": 13, "disagree": 2}, "mean_difference": -0.168, "mean_absolute_difference_as_percent_of_the_mean_size": 11.7, "mean_absolute_difference_in_changes_between_members_as_percent_of_their_mean_size": 36.0}}}, {"quantity": "segregation energy of the lowest state, in eV (negative where it's bound)", "methods_and_checks": ["r²SCAN forms and saddles in the DFT code, from a learned potential's search, with the other methods as single points on those structures, scaled to their own lattices. They're at 0 K, with one defect in a small periodic cell. Each migration barrier counts from the lowest state in its own cell, so an interface that binds the mover can have a higher one than the crystal and still carry more. A migration barrier leaves out the cost of forming the defect. Antisites weren't sought beside a guest, while one of the host's own defects stands for any small group that was found with that atom less or more. Guests weren't tried inside the liner or cap. This sort missed its lab check, of activation energies along wires' interfaces. Differences between liners or caps were off by 0.39 eV, or 128% of their measured size. Real liners and caps are often amorphous, and ours are crystals. The clean interface already has Si on a site of the crystal's Ni (1.7 Å from the plane) and Ni on a site of the crystal's Si (4.1 Å from the plane). Sites here are named by their atoms in the clean cell. So a guest or vacancy in such an atom's place is really on the other sublattice, and its binding includes that antisite's removal, while the other element in its place restores the crystal's order."], "members": [{"member": "H as an interstitial", "r²SCAN": -1.77, "PBEsol": -1.63, "RPBE": -1.62}, {"member": "C as an interstitial", "note": "For C as an interstitial, at the interface: its route along [-101] passes a form with an atom on another element's site, and such routes weren't sought systematically.", "r²SCAN": -2.31, "PBEsol": -2.42, "RPBE": -2.14}, {"member": "N as an interstitial", "r²SCAN": -1.91, "PBEsol": -1.92, "RPBE": -1.86}, {"member": "O as an interstitial", "note": "For O as an interstitial, at the interface: its lowest form also has Si of the clean cell over 0.7 Å from any site, as when the guest pushes an atom aside or takes its place, or the other material flexes. The relaxed hops of its routes don't pass that form, so its barriers assume equilibrium between the forms, and leaving it may take more.", "r²SCAN": -1.76, "PBEsol": -1.84, "RPBE": -1.65}, {"member": "the Si interstitial", "note": "In the perfect crystal its lowest form is Si on Ni and what that has displaced, which in r²SCAN is 0.61 eV under the lowest listed one with no antisite. For the Si interstitial, in the perfect crystal: its lowest form has an atom on another element's site, and might come apart.", "r²SCAN": -4.1, "PBEsol": -4.06, "RPBE": -3.33}, {"member": "the Ni interstitial", "note": "For the Ni interstitial, in the perfect crystal: its route in any direction passes a form with an atom on another element's site, and such routes weren't sought systematically.", "r²SCAN": -1.55, "PBEsol": -1.4, "RPBE": -1.27}], "agreement": {"margin": 0.05, "all methods": {"on_each_member's_sign": {"agree": 6, "disagree": 0}, "on_each_pair's_order": {"agree": 14, "disagree": 0, "too_close_to_tell": 1}}, "PBEsol against r²SCAN": {"on_each_member's_sign": {"agree": 6, "disagree": 0}, "on_each_pair's_order": {"agree": 14, "disagree": 0, "too_close_to_tell": 1}, "mean_difference": 0.0217, "mean_absolute_difference_as_percent_of_the_mean_size": 4.0, "mean_absolute_difference_in_changes_between_members_as_percent_of_their_mean_size": 13.8}, "RPBE against r²SCAN": {"on_each_member's_sign": {"agree": 6, "disagree": 0}, "on_each_pair's_order": {"agree": 14, "disagree": 0, "too_close_to_tell": 1}, "mean_difference": 0.255, "mean_absolute_difference_as_percent_of_the_mean_size": 11.4, "mean_absolute_difference_in_changes_between_members_as_percent_of_their_mean_size": 28.4}}}, {"quantity": "migration barrier in the easiest direction less the perfect crystal's, in eV", "methods_and_checks": ["r²SCAN forms and saddles in the DFT code, from a learned potential's search, with the other methods as single points on those structures, scaled to their own lattices. They're at 0 K, with one defect in a small periodic cell. Each migration barrier counts from the lowest state in its own cell, so an interface that binds the mover can have a higher one than the crystal and still carry more. A migration barrier leaves out the cost of forming the defect. Antisites weren't sought beside a guest, while one of the host's own defects stands for any small group that was found with that atom less or more. Guests weren't tried inside the liner or cap. This sort missed its lab check, of activation energies along wires' interfaces. Differences between liners or caps were off by 0.39 eV, or 128% of their measured size. Real liners and caps are often amorphous, and ours are crystals. The clean interface already has Si on a site of the crystal's Ni (1.7 Å from the plane) and Ni on a site of the crystal's Si (4.1 Å from the plane). Sites here are named by their atoms in the clean cell. So a guest or vacancy in such an atom's place is really on the other sublattice, and its binding includes that antisite's removal, while the other element in its place restores the crystal's order."], "members": [{"member": "H as an interstitial", "r²SCAN": 0.54, "PBEsol": 0.48, "RPBE": 0.61}, {"member": "C as an interstitial", "note": "For C as an interstitial, at the interface: its route along [-101] passes a form with an atom on another element's site, and such routes weren't sought systematically.", "r²SCAN": 1.02, "PBEsol": 1.17, "RPBE": 1.05}, {"member": "N as an interstitial", "r²SCAN": 1.26, "PBEsol": 1.19, "RPBE": 1.28}, {"member": "O as an interstitial", "note": "For O as an interstitial, at the interface: its lowest form also has Si of the clean cell over 0.7 Å from any site, as when the guest pushes an atom aside or takes its place, or the other material flexes. The relaxed hops of its routes don't pass that form, so its barriers assume equilibrium between the forms, and leaving it may take more.", "r²SCAN": 0.8, "PBEsol": 0.94, "RPBE": 0.6}, {"member": "the Si interstitial", "note": "In the perfect crystal its lowest form is Si on Ni and what that has displaced, which in r²SCAN is 0.61 eV under the lowest listed one with no antisite. For the Si interstitial, in the perfect crystal: its lowest form has an atom on another element's site, and might come apart.", "r²SCAN": 0.38, "PBEsol": 0.37, "RPBE": 0.35}, {"member": "the Ni interstitial", "note": "For the Ni interstitial, in the perfect crystal: its route in any direction passes a form with an atom on another element's site, and such routes weren't sought systematically.", "r²SCAN": -0.4, "PBEsol": -0.51, "RPBE": -0.32}], "agreement": {"margin": 0.05, "all methods": {"on_each_member's_sign": {"agree": 6, "disagree": 0}, "on_each_pair's_order": {"agree": 13, "disagree": 0, "too_close_to_tell": 2}}, "PBEsol against r²SCAN": {"on_each_member's_sign": {"agree": 6, "disagree": 0}, "on_each_pair's_order": {"agree": 14, "disagree": 0, "too_close_to_tell": 1}, "mean_difference": 0.00667, "mean_absolute_difference_as_percent_of_the_mean_size": 12.3, "mean_absolute_difference_in_changes_between_members_as_percent_of_their_mean_size": 18.9}, "RPBE against r²SCAN": {"on_each_member's_sign": {"agree": 6, "disagree": 0}, "on_each_pair's_order": {"agree": 14, "disagree": 0, "too_close_to_tell": 1}, "mean_difference": -0.005, "mean_absolute_difference_as_percent_of_the_mean_size": 9.8, "mean_absolute_difference_in_changes_between_members_as_percent_of_their_mean_size": 16.3}}}, {"quantity": "activation energy of that mover's dilute flux in the easiest direction less the perfect crystal's, in eV (with the segregation energy counted)", "methods_and_checks": ["r²SCAN forms and saddles in the DFT code, from a learned potential's search, with the other methods as single points on those structures, scaled to their own lattices. They're at 0 K, with one defect in a small periodic cell. Each migration barrier counts from the lowest state in its own cell, so an interface that binds the mover can have a higher one than the crystal and still carry more. A migration barrier leaves out the cost of forming the defect. Antisites weren't sought beside a guest, while one of the host's own defects stands for any small group that was found with that atom less or more. Guests weren't tried inside the liner or cap. This sort missed its lab check, of activation energies along wires' interfaces. Differences between liners or caps were off by 0.39 eV, or 128% of their measured size. Real liners and caps are often amorphous, and ours are crystals. The clean interface already has Si on a site of the crystal's Ni (1.7 Å from the plane) and Ni on a site of the crystal's Si (4.1 Å from the plane). Sites here are named by their atoms in the clean cell. So a guest or vacancy in such an atom's place is really on the other sublattice, and its binding includes that antisite's removal, while the other element in its place restores the crystal's order."], "members": [{"member": "H as an interstitial", "r²SCAN": -1.23, "PBEsol": -1.16, "RPBE": -1.01}, {"member": "C as an interstitial", "note": "For C as an interstitial, at the interface: its route along [-101] passes a form with an atom on another element's site, and such routes weren't sought systematically.", "r²SCAN": -1.29, "PBEsol": -1.24, "RPBE": -1.08}, {"member": "N as an interstitial", "r²SCAN": -0.64, "PBEsol": -0.73, "RPBE": -0.58}, {"member": "O as an interstitial", "note": "For O as an interstitial, at the interface: its lowest form also has Si of the clean cell over 0.7 Å from any site, as when the guest pushes an atom aside or takes its place, or the other material flexes. The relaxed hops of its routes don't pass that form, so its barriers assume equilibrium between the forms, and leaving it may take more.", "r²SCAN": -0.96, "PBEsol": -0.9, "RPBE": -1.05}, {"member": "the Si interstitial", "note": "In the perfect crystal its lowest form is Si on Ni and what that has displaced, which in r²SCAN is 0.61 eV under the lowest listed one with no antisite. For the Si interstitial, in the perfect crystal: its lowest form has an atom on another element's site, and might come apart.", "r²SCAN": -3.72, "PBEsol": -3.68, "RPBE": -2.98}, {"member": "the Ni interstitial", "note": "For the Ni interstitial, in the perfect crystal: its route in any direction passes a form with an atom on another element's site, and such routes weren't sought systematically.", "r²SCAN": -1.95, "PBEsol": -1.9, "RPBE": -1.58}], "agreement": {"margin": 0.05, "all methods": {"on_each_member's_sign": {"agree": 6, "disagree": 0}, "on_each_pair's_order": {"agree": 13, "disagree": 0, "too_close_to_tell": 2}}, "PBEsol against r²SCAN": {"on_each_member's_sign": {"agree": 6, "disagree": 0}, "on_each_pair's_order": {"agree": 15, "disagree": 0}, "mean_difference": 0.03, "mean_absolute_difference_as_percent_of_the_mean_size": 3.7, "mean_absolute_difference_in_changes_between_members_as_percent_of_their_mean_size": 4.7}, "RPBE against r²SCAN": {"on_each_member's_sign": {"agree": 6, "disagree": 0}, "on_each_pair's_order": {"agree": 13, "disagree": 0, "too_close_to_tell": 2}, "mean_difference": 0.252, "mean_absolute_difference_as_percent_of_the_mean_size": 17.3, "mean_absolute_difference_in_changes_between_members_as_percent_of_their_mean_size": 27.6}}}]}